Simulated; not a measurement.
{"material": "amorphous As₃₈S₆₂", "family": "chalcogenide glasses", "design": {"Ge": 0, "As": 38, "Sb": 0, "Si": 0, "Ga": 0, "chalcogens": {"S": 100}}, "nominal_atomic_percent": {"As": 38, "S": 62.0}, "method": "One small cell of this glass, which a learned potential quenched from the melt. r²SCAN-D3 in the DFT code relaxed the atoms without spin, in a cell whose volume the potential had set, and HSE06 was run on the result. A gap lies between a cell's highest filled and lowest empty levels at Γ. The gap without tail states leaves about four orbitals per hundred atoms out of each band. The formation energy is from the elements' crystals, with no correction. The quench is many orders of magnitude faster than any real melt's, and the glass has no hydrogen or pores, so a deposited film may be denser or lighter. This composition may crystallise or unmix when it is really melted. In tests r²SCAN-D3 lowered the potential's resting cells by 20 to 75 meV/atom, so the potential's structures are approximate.", "check_against_measurements": "None of these values has been checked against measurements.", "atoms_in_the_cell": {"As": 30, "S": 49}, "shows_crystalline_order": false, "formation_energy_ev_per_atom": -0.064, "r2scan_gap_ev": 1.693, "r2scan_gap_without_tail_states_ev": 2.138, "hse06_gap_ev": 2.314, "hse06_gap_without_tail_states_ev": 2.755, "relaxation": {"converged": true, "steps": 27, "energy_change_ev": -1.511, "largest_force_left_ev_per_angstrom": 0.054}, "structure_from_the_learned_potential": {"cubic_cell_side_angstrom": 12.93, "positions_angstrom": {"As": [[12.094, 1.495, 9.131], [2.891, 4.903, 6.51], [12.231, 4.516, 0.809], [8.058, 12.147, 8.048], [7.246, 9.418, 4.983], [3.563, 10.723, 6.429], [1.521, 4.271, 9.354], [6.812, 11.006, 1.744], [7.359, 5.093, 0.696], [0.124, 10.934, 2.101], [2.646, 3.76, 0.682], [9.082, 3.048, 9.758], [2.88, 8.783, 10.476], [8.526, 7.467, 2.382], [12.064, 10.484, 11.514], [6.494, 0.954, 3.008], [9.151, 4.094, 6.553], [5.081, 4.1, 3.179], [0.359, 1.167, 0.576], [9.923, 6.998, 11.938], [5.779, 3.176, 6.416], [11.427, 7.78, 4.39], [12.468, 5.086, 5.713], [9.184, 9.565, 6.668], [0.101, 9.666, 5.03], [3.934, 12.078, 10.65], [9.959, 2.065, 0.015], [12.296, 8.009, 9.5], [6.108, 1.017, 11.738], [1.745, 0.282, 7.816]], "S": [[5.187, 12.021, 2.953], [6.836, 3.568, 9.7], [4.421, 8.802, 7.363], [6.172, 11.779, 11.079], [1.457, 12.771, 2.084], [3.863, 0.826, 12.149], [7.777, 7.249, 4.53], [5.135, 5.352, 6.711], [5.877, 1.767, 9.561], [4.768, 12.376, 7.459], [12.86, 8.36, 11.711], [8.383, 10.475, 3.341], [3.124, 5.034, 2.493], [1.834, 10.925, 7.895], [3.91, 7.431, 12.001], [1.155, 0.783, 9.978], [12.561, 0.599, 7.101], [10.425, 6.77, 9.746], [11.422, 10.123, 9.393], [9.69, 11.773, 6.545], [2.888, 3.135, 7.944], [7.785, 0.1, 1.322], [8.86, 9.031, 11.754], [1.881, 6.163, 8.135], [11.59, 3.29, 11.909], [12.388, 3.709, 8.534], [4.81, 9.287, 9.307], [1.188, 5.279, 12.756], [7.574, 3.468, 5.046], [8.143, 5.664, 11.57], [4.261, 2.678, 4.781], [1.504, 9.54, 3.271], [0.103, 2.834, 2.122], [4.549, 4.264, 12.333], [10.788, 3.717, 5.028], [6.524, 12.559, 6.372], [11.208, 0.269, 0.695], [5.27, 2.369, 1.706], [9.178, 5.307, 2.045], [11.839, 11.297, 3.997], [9.199, 2.092, 7.695], [11.285, 6.89, 6.48], [7.775, 9.911, 8.391], [12.889, 6.196, 3.746], [9.108, 1.132, 11.024], [2.981, 10.497, 11.96], [6.547, 7.125, 1.33], [3.974, 5.65, 10.967], [10.113, 10.267, 12.775]]}}, "structure_relaxed_by_dft": {"cubic_cell_side_angstrom": 12.93, "positions_angstrom": {"As": [[12.2, 1.542, 9.033], [3.087, 5.14, 6.34], [12.219, 4.56, 1.164], [8.122, 11.548, 8.118], [7.028, 9.324, 4.863], [3.51, 10.542, 6.423], [1.748, 4.037, 9.097], [6.183, 11.152, 1.784], [7.058, 5.76, 0.359], [12.456, 10.98, 2.527], [2.653, 3.698, 0.771], [9.082, 3.089, 9.836], [3.021, 8.504, 10.682], [8.666, 7.497, 2.527], [11.837, 11.091, 11.664], [6.547, 1.08, 3.107], [9.376, 3.975, 6.713], [5.329, 4.311, 3.187], [12.922, 1.189, 0.744], [9.861, 7.416, 11.926], [5.896, 3.25, 6.539], [11.623, 7.58, 4.465], [12.633, 4.894, 5.872], [9.206, 9.441, 6.069], [0.667, 9.056, 4.797], [3.986, 11.8, 10.766], [9.652, 2.206, 0.172], [12.438, 8.554, 9.782], [6.043, 0.966, 11.656], [1.602, 0.191, 7.295]], "S": [[4.922, 12.412, 3.199], [6.816, 3.492, 9.774], [4.3, 8.639, 7.417], [6.265, 11.706, 11.086], [1.093, 12.476, 1.864], [3.873, 0.508, 12.316], [7.544, 7.115, 4.466], [5.285, 5.416, 6.917], [5.902, 1.696, 9.454], [4.731, 12.16, 7.47], [12.644, 8.974, 12.009], [7.943, 10.392, 3.111], [3.458, 5.184, 2.318], [1.717, 10.85, 7.775], [4.248, 7.224, 12.094], [1.503, 0.975, 9.439], [12.346, 0.677, 6.966], [10.857, 6.959, 9.922], [11.424, 10.62, 9.516], [9.586, 11.647, 6.39], [2.705, 3.091, 7.266], [7.459, 0.017, 1.267], [8.859, 9.382, 11.378], [1.971, 6.098, 8.094], [11.355, 3.43, 12.262], [12.423, 3.821, 8.698], [4.841, 9.038, 9.327], [1.162, 5.148, 12.873], [7.742, 3.537, 5.232], [8.141, 6.076, 11.31], [4.57, 2.761, 4.735], [0.902, 9.164, 2.518], [0.031, 2.808, 2.386], [4.291, 3.943, 12.082], [10.869, 3.598, 5.1], [6.549, 12.163, 6.521], [10.806, 0.486, 1.153], [5.775, 2.666, 1.674], [8.71, 5.286, 1.863], [12.631, 11.115, 4.813], [9.373, 1.944, 7.893], [11.43, 6.71, 6.568], [8.16, 9.261, 8.064], [0.235, 6.004, 3.893], [9.172, 1.196, 11.077], [3.129, 10.22, 12.135], [6.898, 7.872, 1.148], [4.056, 5.534, 10.873], [9.743, 10.727, 12.614]]}}, "run_times": ["a learned potential's quench at 0.5 K/ps in LAMMPS, 4 melts to a run, 4 runs (400 atoms): 4,332 to 5,053 s each on 4 vCPUs (AMD EPYC, Intel Xeon).", "a learned potential's quench of 6 small cells in LAMMPS (79 atoms): 209 s on 4 vCPUs (Intel Xeon).", "r²SCAN-D3 relaxation, 6 runs (79 atoms): 98 to 301 s each on 16 vCPUs (AMD EPYC, Intel Xeon).", "r²SCAN-D3 single point, 6 runs (79 atoms): 7 to 14 s each on 16 vCPUs (AMD EPYC).", "HSE06 single point, 6 runs (79 atoms): 19 to 25 s each on 16 vCPUs (AMD EPYC)."]}